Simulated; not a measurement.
{"material": "Im-3m K(111) on P6₃/mmc BN(0001)", "family": "metals on semiconductors and insulators", "design": {"substrate": "BN", "film": "K", "fit": 1}, "method": "One abrupt interface between two stoichiometric slabs in vacuum, at 0 K, with the film strained to the substrate. Indices are on the axes of each space group's standard setting. Each crystal was relaxed beforehand in r²SCAN+rVV10 in VASP. The learned potential PET-MAD ranked its faces and endings, and with D3 chose the arrangement, and but for magnetic metals and some other magnets set the film's thinning and inner displacements and each slab's far face, which DFT holds as they are. r²SCAN+rVV10 in our DFT code (PAW, 480 eV, dipole correction) relaxed up to 6 Å on each side of the interface, and the same atoms of each slab alone, for up to three pairs of endings. The values are those of the pair with the highest work of separation less the cost of its two cuts, which is the potential's less what the bare slabs gain in DFT. Band edges are those of the unstrained bulk crystals in HSE06, plus any spin–orbit shift from r²SCAN in VASP, lined up by the atoms' potentials in each slab's middle, and followed to the interface along any field there.", "check_against_measurements": {"summary": "The barriers were compared with published measurements on 249 pairs, whatever face was measured and with a pair's two barriers related by its measured gap, and were 0.45 eV off for electrons and 0.53 for holes (root mean square), with the largest misses on wide gaps. Their differences between two substrates under one metal beat predicting none, though for electrons only narrowly without the gaps of over 5 eV, but those between two metals on one substrate didn't: they were 0.44 eV off against 0.38, though 70% of those measured at 0.2 eV or more had the right sign. The works were compared with those of 62 pairs, mostly from liquid drops on ceramics or glass and then raised by 28% (the median by which the solid metals' calculated surface energies exceed their liquids' measured surface tensions), and were 0.76 J/m² too high on average, most of all on nitrides, SiC and diamond, and their differences were worse than predicting none (1.04 against 0.54 J/m²). The dipole is unchecked. Where two metals' barriers were calculated to differ by 0.65 eV or more, the measured difference was typically a third of that, so a ranking of metals is the calculation's, and may not hold in real contacts. The 25 electron barriers that were calculated at 0.6 eV or less, with 1.5 eV or more for holes, were 0.5 eV too low on average. About a fifth of the library was added after this comparison: most of its magnets, ordered alloys and semimetals, every crystal of over 24 atoms, and those with Pr, Nd or a noble gas. Eleven electron barriers with those metals, seven of them Cr's, were then 0.77 eV off, or 0.43 without Cr on BN, which was 2.2 eV too low. Three more were stopped unfinished.", "properties": {"electron barrier": {"bar": "missed, with an error in a change of substrate of 0.63 eV, against a bar of 0.40 and 1.31 for predicting no change", "least_change_taken_as_resolved": "0.65 eV"}, "hole barrier": {"bar": "missed, with an error in a change of substrate of 0.80 eV, against a bar of 0.40 and 1.71 for predicting no change", "least_change_taken_as_resolved": "0.8 eV"}}, "failed": {"a barrier's change between two metals on one substrate": "an error of 0.44 eV, against a bar of 0.40 and 0.38 for predicting no change", "work of separation": "an error in a change of 1.04 J/m², against a bar of 0.45 and 0.54 for predicting no change"}}, "known_limit": "Against measurements of liquid metals on crystals with a gap, this method's works of separation did worse than predicting no change. They are those of ideal, clean faces, and can be many times the measured ones, above all on diamond, SiC and nitrides.", "warnings": ["Nothing tests how far the two crystals would react in time, or whether this interface could be grown. Other faces, endings or oxygen contents can give very different values."], "caution": "Some of these results are doubtful; see the notes after them.", "substrate": {"formula": "BN", "space_group": "P6_3/mmc", "lattice_lengths_A": [2.502, 2.502, 6.471], "face": "(0001)", "cells_in_the_ending": 1, "outer_planes_before_relaxing": "BN, BN at 3.2 Å", "on_the_relaxed_bare_face": "each element's outermost atom lies at a depth of 0.0 Å for B and 0.0 Å for N", "hse06_gap_eV": 5.52, "r2scan_rvv10_gap_without_spin_orbit_coupling_eV": 4.72, "spin_orbit_coupling_included": false, "bare_ionisation_energy_eV": 6.58, "bare_electron_affinity_eV": 1.07}, "film": {"formula": "K", "space_group": "Im-3m", "lattice_lengths_A": [5.304, 5.304, 5.304], "face": "(111)", "cells_in_the_ending": 1, "outer_planes_before_relaxing": "K, K at 1.5 Å", "note": "The lattice lengths are the unstrained crystal's, and the bare levels the strained film's.", "bare_work_function_eV": 2.26}, "fit": "1 cell of K(111) on 9 of BN(0001), with [1-10] along [11-20], in 48.8 Å² and 116 atoms; the film is strained by +0.1% and +0.1% in the plane and +0.1% along its normal", "values": {"electron_barrier_eV": 0.53, "hole_barrier_eV": 4.99, "work_of_separation_J_per_m2": 0.14, "shortest_distance_across_A": 3.4, "interface_dipole_eV": 0.67}, "standard_errors": {}, "definitions": {"electron_barrier_eV": "The substrate's conduction edge less the Fermi level.", "hole_barrier_eV": "The Fermi level less the substrate's valence edge.", "work_of_separation_J_per_m2": "The energy to part the interface into two relaxed slabs, with the film still strained.", "shortest_distance_across_A": "The shortest distance between an atom of the substrate and one of the film.", "interface_dipole_eV": "How far joining raises the film's levels against the substrate's, from where a common vacuum level puts them."}, "search": ["the learned potential PET-MAD, with D3's dispersion, relaxed 32 placings, and has a work of separation of 0.29 J/m² for this one", "BN ends, before relaxing and in one cell of its face, in BN, BN at 3.2 Å"], "other_endings": [], "bonding": "shortest distance across 3.40 Å (K–N, the film's atom first); contacts within 1.17 times their covalent radii and 0.7 Å of both atoms' shortest: none", "structure": {"cell_A": [[7.507, 0.0, 0.0], [-3.753, 6.501, 0.0], [0.0, 0.0, 43.2]], "symbols": "B N B N B N B N B N B N B N B N B N B N B N B N B N B N B N B N B N B N B N B N B N B N B N B N B N B N B N B N B N B N B N B N B N B N B N B N B N B N B N B N B N B N B N B N B N B N B N B N B N B N B N B N B N B N K K K K K K K K", "substrate_atoms": 108, "positions_from_the_learned_potential_A": [[0.02, 1.44, 6.97], [1.27, 0.72, 6.97], [1.24, 0.71, 10.3], [-0.01, 1.44, 10.3], [0.0, 1.44, 13.67], [1.25, 0.72, 13.67], [1.25, 0.72, 16.9], [0.0, 1.44, 16.9], [-0.0, 1.44, 20.26], [1.25, 0.72, 20.26], [1.24, 0.72, 23.58], [-0.01, 1.44, 23.59], [-1.23, 3.61, 6.97], [0.02, 2.89, 6.97], [-0.01, 2.88, 10.3], [-1.26, 3.6, 10.3], [-1.25, 3.61, 13.67], [0.0, 2.89, 13.67], [0.0, 2.89, 16.9], [-1.25, 3.61, 16.9], [-1.25, 3.61, 20.26], [-0.0, 2.89, 20.26], [-0.01, 2.88, 23.58], [-1.27, 3.61, 23.58], [-2.49, 5.78, 6.97], [-1.23, 5.06, 6.97], [-1.26, 5.05, 10.3], [-2.51, 5.77, 10.3], [-2.5, 5.78, 13.67], [-1.25, 5.06, 13.67], [-1.25, 5.06, 16.9], [-2.5, 5.78, 16.9], [-2.5, 5.78, 20.26], [-1.25, 5.06, 20.26], [-1.26, 5.05, 23.55], [-2.52, 5.77, 23.58], [2.52, 1.44, 6.97], [3.77, 0.72, 6.97], [3.74, 0.71, 10.3], [2.49, 1.44, 10.3], [2.5, 1.44, 13.67], [3.75, 0.72, 13.67], [3.75, 0.72, 16.9], [2.5, 1.44, 16.9], [2.5, 1.44, 20.26], [3.75, 0.72, 20.26], [3.74, 0.71, 23.56], [2.49, 1.44, 23.59], [1.27, 3.61, 6.97], [2.52, 2.89, 6.97], [2.49, 2.88, 10.3], [1.24, 3.6, 10.3], [1.25, 3.61, 13.67], [2.5, 2.89, 13.67], [2.5, 2.89, 16.9], [1.25, 3.61, 16.9], [1.25, 3.61, 20.26], [2.5, 2.89, 20.26], [2.49, 2.88, 23.58], [1.24, 3.6, 23.59], [0.02, 5.78, 6.97], [1.27, 5.06, 6.97], [1.24, 5.05, 10.3], [-0.01, 5.77, 10.3], [0.0, 5.78, 13.67], [1.25, 5.06, 13.67], [1.25, 5.06, 16.9], [0.0, 5.78, 16.9], [0.0, 5.78, 20.25], [1.25, 5.06, 20.26], [1.24, 5.05, 23.56], [-0.01, 5.77, 23.55], [5.02, 1.44, 6.97], [6.27, 0.72, 6.97], [6.25, 0.71, 10.3], [4.99, 1.44, 10.3], [5.0, 1.44, 13.67], [6.26, 0.72, 13.67], [6.26, 0.72, 16.9], [5.0, 1.44, 16.9], [5.0, 1.45, 20.26], [6.26, 0.72, 20.26], [6.24, 0.71, 23.55], [4.99, 1.44, 23.54], [3.77, 3.61, 6.97], [5.02, 2.89, 6.97], [5.0, 2.88, 10.3], [3.74, 3.6, 10.3], [3.75, 3.61, 13.67], [5.0, 2.89, 13.67], [5.0, 2.89, 16.9], [3.75, 3.61, 16.9], [3.75, 3.61, 20.26], [5.0, 2.89, 20.26], [4.99, 2.88, 23.55], [3.74, 3.61, 23.58], [2.52, 5.78, 6.97], [3.77, 5.06, 6.97], [3.74, 5.05, 10.3], [2.49, 5.77, 10.3], [2.5, 5.78, 13.67], [3.75, 5.06, 13.67], [3.75, 5.06, 16.9], [2.5, 5.78, 16.9], [2.5, 5.78, 20.25], [3.75, 5.06, 20.26], [3.74, 5.05, 23.54], [2.49, 5.77, 23.54], [1.22, 1.77, 36.23], [4.97, 3.94, 34.9], [1.22, 6.1, 33.58], [1.23, 1.77, 31.82], [4.98, 3.95, 30.57], [1.23, 6.31, 28.86], [1.23, 2.15, 27.21], [4.99, 4.33, 26.38]], "relaxed_positions_A": [[0.02, 1.44, 6.97], [1.27, 0.72, 6.97], [1.24, 0.71, 10.3], [-0.01, 1.44, 10.3], [0.0, 1.44, 13.67], [1.25, 0.72, 13.67], [1.25, 0.72, 16.9], [0.0, 1.44, 16.9], [-0.0, 1.44, 20.18], [1.25, 0.72, 20.18], [1.24, 0.72, 23.47], [-0.01, 1.44, 23.46], [-1.23, 3.61, 6.97], [0.02, 2.89, 6.97], [-0.01, 2.88, 10.3], [-1.26, 3.6, 10.3], [-1.25, 3.61, 13.67], [0.0, 2.89, 13.67], [0.0, 2.89, 16.9], [-1.25, 3.61, 16.9], [-1.25, 3.61, 20.18], [-0.0, 2.89, 20.18], [-0.01, 2.88, 23.47], [-1.26, 3.6, 23.47], [-2.49, 5.78, 6.97], [-1.23, 5.06, 6.97], [-1.26, 5.05, 10.3], [-2.51, 5.77, 10.3], [-2.5, 5.78, 13.67], [-1.25, 5.06, 13.67], [-1.25, 5.06, 16.9], [-2.5, 5.78, 16.9], [-2.5, 5.78, 20.18], [-1.25, 5.05, 20.18], [-1.25, 5.05, 23.46], [-2.51, 5.77, 23.47], [2.52, 1.44, 6.97], [3.77, 0.72, 6.97], [3.74, 0.71, 10.3], [2.49, 1.44, 10.3], [2.5, 1.44, 13.67], [3.75, 0.72, 13.67], [3.75, 0.72, 16.9], [2.5, 1.44, 16.9], [2.5, 1.44, 20.18], [3.75, 0.72, 20.18], [3.75, 0.71, 23.46], [2.49, 1.44, 23.46], [1.27, 3.61, 6.97], [2.52, 2.89, 6.97], [2.49, 2.88, 10.3], [1.24, 3.6, 10.3], [1.25, 3.61, 13.67], [2.5, 2.89, 13.67], [2.5, 2.89, 16.9], [1.25, 3.61, 16.9], [1.25, 3.61, 20.18], [2.5, 2.89, 20.18], [2.49, 2.88, 23.47], [1.24, 3.6, 23.46], [0.02, 5.78, 6.97], [1.27, 5.06, 6.97], [1.24, 5.05, 10.3], [-0.01, 5.77, 10.3], [0.0, 5.78, 13.67], [1.25, 5.06, 13.67], [1.25, 5.06, 16.9], [0.0, 5.78, 16.9], [-0.0, 5.78, 20.18], [1.25, 5.05, 20.18], [1.24, 5.05, 23.46], [-0.01, 5.77, 23.45], [5.02, 1.44, 6.97], [6.27, 0.72, 6.97], [6.25, 0.71, 10.3], [4.99, 1.44, 10.3], [5.0, 1.44, 13.67], [6.26, 0.72, 13.67], [6.26, 0.72, 16.9], [5.0, 1.44, 16.9], [5.0, 1.44, 20.18], [6.25, 0.72, 20.18], [6.25, 0.71, 23.46], [5.0, 1.44, 23.45], [3.77, 3.61, 6.97], [5.02, 2.89, 6.97], [5.0, 2.88, 10.3], [3.74, 3.6, 10.3], [3.75, 3.61, 13.67], [5.0, 2.89, 13.67], [5.0, 2.89, 16.9], [3.75, 3.61, 16.9], [3.75, 3.61, 20.18], [5.0, 2.89, 20.18], [5.0, 2.88, 23.45], [3.75, 3.6, 23.47], [2.52, 5.78, 6.97], [3.77, 5.06, 6.97], [3.74, 5.05, 10.3], [2.49, 5.77, 10.3], [2.5, 5.78, 13.67], [3.75, 5.06, 13.67], [3.75, 5.06, 16.9], [2.5, 5.78, 16.9], [2.5, 5.78, 20.18], [3.75, 5.05, 20.18], [3.74, 5.05, 23.45], [2.49, 5.77, 23.45], [1.22, 1.9, 36.68], [4.97, 4.06, 35.36], [1.22, 6.23, 34.03], [1.22, 1.9, 32.28], [4.98, 4.09, 30.88], [1.23, 6.33, 29.07], [1.23, 2.03, 27.83], [4.99, 4.22, 26.58]], "largest_force_eV_per_A": 0.019}, "notes_on_the_results": {"warnings": ["In the joined cell, through much of the slab of K, some distances between neighbours have changed by about 0.3 Å beyond any strain, so it may no longer have the structure that is named."]}, "run_times": ["structure search with the learned potential PET-MAD and D3 (116 atoms): 281 s on 16 vCPUs (Intel Xeon).", "r²SCAN+rVV10 potentials and edges of a bulk crystal in our DFT code (4 atoms): 3 s on 16 vCPUs (AMD EPYC).", "HSE06 band edges of a bulk crystal in our DFT code (4 atoms): 4 s on 16 vCPUs (AMD EPYC).", "r²SCAN+rVV10 relaxation of a slab in our DFT code, 2 runs (108 to 116 atoms): 62 to 454 s each on 16 vCPUs (AMD EPYC, Intel Xeon).", "r²SCAN+rVV10 single point of a slab in our DFT code, 2 runs (108 to 116 atoms): 114 to 141 s each on 16 vCPUs (AMD EPYC, Intel Xeon).", "r²SCAN+rVV10 relaxation of a slab in our DFT code (8 atoms): 21 s on 16 vCPUs (AMD EPYC).", "r²SCAN+rVV10 single point of a slab in our DFT code (8 atoms): 18 s on 16 vCPUs (AMD EPYC)."]}